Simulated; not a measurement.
{"title": "Diffusion of Ge through Ta₅N₆, as an interstitial", "series": ["Ge in conducting nitrides, between the sites", "Guests in Ta₅N₆, between the sites"], "method": "Plane-wave PAW DFT in our DFT code, in a neutral periodic cell of the ideal crystal, of fixed size, at 0 K, with no zero-point energy or spin–orbit coupling. The learned potential PET-MAD-S 1.6 proposed starting structures, and gives none of the values. r²SCAN relaxed them with quicker settings: a 2×2×1 k-mesh, a smearing of 0.2 eV, coarser grids, larger cores for a host's late metals, and plane waves that fade out around 390 eV. r²SCAN's energies are single points at those structures, on a 7×7×3 mesh (interpolated from a coarser one) with that cutoff at 510 eV and a search for lower electronic and magnetic states, and are extrapolated from a smearing of 0.1 eV to none. PBEsol, RPBE and optB86b-vdW gave single points on the coarse mesh, with spin only where r²SCAN has moments and with those structures stretched to each one's own lattice, and take r²SCAN's correction for the mesh. Tantalum has 13 valence electrons.", "search": "The potential found 37 forms and tried 181 paths between them. r²SCAN then made 22 relaxations, screened the saddles that could matter by single points, and made 5 climbing-image elastic bands, from bent starts. No saddle's vibrations were calculated. The search lets the guest push out a host atom that stays near, but adds no other defect to the ideal crystal. This is diffusion through the perfect lattice, while in a real film grain boundaries are often much faster.", "definitions": "The migration barrier is the highest saddle of the lowest path found on which the guest can travel without end, over the defect's lowest form. The highest saddle over the guest's own element is the solution energy plus the barrier. The guest comes from diamond-cubic Ge. A relaxation volume is by how much the defect would swell the crystal at a fixed shape (which the bulk modulus also assumes), and directions are on the conventional cell's three axes.", "known_errors": "Interstitials' barriers in compounds haven't been checked against measurements. In tests, a final mesh 1.6 times as dense moved 9 barriers by 0.01 eV on average (0.4% of their size, and 0.03 eV at most), and 21 vacancies' formation energies by 0.03 eV on average (1.4% of their size, and 0.13 eV at most). Cells of twice the size moved 14 barriers by 0.09 eV on average (3.0% of their size, and 0.39 eV at most), and 12 vacancies' formation energies by 0.07 eV on average (2.3% of their size, and 0.29 eV at most). VASP in our DFT code's place moved 7 barriers by 0.01 eV on average (0.3% of their size, and 0.02 eV at most), and 4 vacancies' formation energies by 0.01 eV on average (0.3% of their size, and 0.02 eV at most). The search can miss a lower path or form. Of 53 routes that a test searched again, twice as hard and with other potentials, 4 ended with a saddle or a resting form over 0.1 eV lower, and 2 with one that much higher, by up to 23% of the barrier. ", "doubts": ["Some of these results are doubtful; see the notes after them."], "host": {"name": "Ta₅N₆", "structure": "Nb₅N₆ type, with ordered metal vacancies", "space_group": "P6_3/mcm (193)", "r²SCAN lattice constants, Å": [5.186, 5.186, 10.42], "r²SCAN bulk modulus, GPa": 306, "supercell": "176 sites, at least 10.37 Å from their images", "formation energy, eV per atom": {"r²SCAN": -1.3, "PBEsol": -1.31, "RPBE": -0.93, "optB86b-vdW": -1.3}, "r²SCAN mean Bader charges, e": {"Ta": 2.05, "N": -1.71}}, "values": {"migration barrier, eV": {"r²SCAN": 3.05, "PBEsol": 3.56, "RPBE": 2.96, "optB86b-vdW": 3.36}, "solution energy, eV": {"r²SCAN": 4.9, "PBEsol": 4.23, "RPBE": 4.77, "optB86b-vdW": 4.32}, "highest saddle over the guest's own element, eV": {"r²SCAN": 7.95, "PBEsol": 7.8, "RPBE": 7.73, "optB86b-vdW": 7.68}, "directions": "That barrier is for travel within the (0 0 1) plane or any equivalent.", "migration barrier in all three dimensions (an upper bound), eV": {"r²SCAN": 6.72, "PBEsol": 7.27, "RPBE": 6.33, "optB86b-vdW": 6.96}, "agreement": "r²SCAN, PBEsol, RPBE and optB86b-vdW put the migration barrier from 2.96 to 3.56 eV, a spread of 20% of r²SCAN's value."}, "rates": {"about": "Each is log₁₀ of a rate in s⁻¹, as ν exp(−E/kT) with that functional's energy. ν is 4.1 THz, the frequency in a sine-shaped well of the limiting hop's r²SCAN height, length and mass. That leaves out the entropy and the number of equivalent hops, which can add two or more decades, and an error of 0.1 eV is 0.75 decades at 400 °C.", "one interstitial's passages over the highest saddle": {"100 °C": {"r²SCAN": -28.6, "PBEsol": -35.5, "RPBE": -27.3, "optB86b-vdW": -32.8}, "400 °C": {"r²SCAN": -10.2, "PBEsol": -14.1, "RPBE": -9.5, "optB86b-vdW": -12.5}, "800 °C": {"r²SCAN": -1.7, "PBEsol": -4.1, "RPBE": -1.3, "optB86b-vdW": -3.2}}}, "the lowest form, in r²SCAN": {"form": "The guest lies off the sites, 2.18 Å from the nearest.", "guest's nearest atoms' distances, Å": {"N": [2.09, 2.09, 2.09, 2.09, 2.09, 2.09]}, "guest's Bader charge, e": 1.73, "guest's Bader volume, Å³": 8.2, "guest's moment, μB": 0.0, "relaxation volume, Å³": 7.1, "atoms around the guest (x y z from it, Å)": "N -0.85 -1.47 -1.20; N 0.85 1.48 1.20; N 0.85 -1.48 1.21; N 1.71 0.00 -1.21; N -1.71 0.00 1.20; N -0.85 1.48 -1.21; Ta 0.85 -1.47 -2.66; Ta 1.70 0.00 2.66; Ta 0.85 1.47 -2.66; Ta -0.85 -1.47 2.66; Ta -1.70 0.00 -2.66; Ta -0.85 1.47 2.66; Ta -2.74 -1.58 0.00; Ta 0.00 3.16 0.00; Ta 0.00 -3.16 0.00; Ta 2.74 1.58 0.00; Ta 2.74 -1.58 0.00; Ta -2.74 1.58 0.00"}, "the highest saddle, in r²SCAN": {"on a hop in which": "the guest moves 2.86 Å", "guest's nearest atoms' distances, Å": {"N": [1.89, 1.89]}, "guest's Bader charge, e": 1.14, "guest's Bader volume, Å³": 12.6, "guest's moment, μB": 0.0, "relaxation volume, Å³": 15.3, "atoms around the guest (x y z from it, Å)": "N -0.55 0.91 1.57; N 0.55 -0.91 -1.57; N 2.16 -0.72 1.32; N -2.17 0.72 -1.31; N 0.45 2.25 -1.31; N -0.46 -2.25 1.30; Ta 1.45 -2.33 0.00; Ta -1.43 2.35 0.00; Ta -0.41 0.73 -2.70; Ta 0.40 -0.73 2.70; N 2.07 2.30 1.36; N -2.07 -2.30 -1.36; N 3.04 0.64 -1.38; N -3.05 -0.65 1.37"}, "path": {"about": "Energies here are r²SCAN's with the quicker settings, over form A, which is the lowest with the final ones. These hops can be repeated without end in this periodic cell, if perhaps not in an endless crystal, and each round advances the guest by 2.59 Å along [1 0 0] on average.", "forms": {"A": {"energy, eV": 0.0, "form": "The guest lies off the sites, 2.18 Å from the nearest."}, "B": {"energy, eV": 0.41, "form": "The guest is on a site of Ta, 0.2 Å from its centre. An atom of Ta (3.3 Å from the guest) lies off the sites, 2.15 Å from an atom of N."}, "C": {"energy, eV": 1.21, "form": "The guest is on a site of Ta, 0.07 Å from its centre. Empty or shared site: Ta (2.9 Å from the guest). An atom of Ta (3.1 Å from the guest) lies off the sites, 2.11 Å from an atom of N. An atom of Ta (3.1 Å from the guest) lies off the sites, 2.11 Å from an atom of N."}}, "hops": [{"from": "B", "to": "C", "in which": "an atom of Ta moves 2.91 Å", "top, eV": 3.13}, {"from": "C", "to": "C", "in which": "the guest moves 2.86 Å", "top, eV": 3.26}, {"from": "C", "to": "B", "in which": "an atom of Ta moves 2.91 Å", "top, eV": 3.13}]}, "notes_on_the_results": {"doubts": ["In r²SCAN this ideal crystal would gain by forming vacancies at any chemical potentials, so a real one probably differs from it, and nothing is given for an equilibrium.", "The search stopped with hops still untried that might give a lower path."]}, "run_times": ["r²SCAN relaxation of the perfect supercell, in our DFT code (176 atoms): 78 s on 16 vCPUs (AMD EPYC).", "r²SCAN single points at the full cutoff, on the fine mesh with a search for lower electronic states, and on the coarse mesh, in our DFT code (176 atoms): 936 s on 32 vCPUs (Intel Xeon).", "single points in PBEsol, RPBE, optB86b-vdW, in our DFT code (176 atoms): 136 s on 8 vCPUs (AMD EPYC).", "relaxations of a reference crystal or molecule in each functional, in our DFT code, 8 runs (1 to 22 atoms): 5 to 45 s each on 8 vCPUs (AMD EPYC).", "a search for forms and paths with the learned potential PET-MAD-S 1.6, which only proposes structures (177 atoms): 9,343 s on 8 vCPUs (AMD EPYC).", "a stretch of the search for the lowest path, which is many r²SCAN relaxations and elastic bands, in our DFT code (177 atoms): 252 s on one H100.", "r²SCAN single points at the full cutoff, on the fine mesh with a search for lower electronic states, and on the coarse mesh, in our DFT code, 4 runs (177 atoms): 38 to 51 s each on one H100.", "single points in PBEsol, RPBE, optB86b-vdW, in our DFT code (177 atoms): 26 s on one H100."]}